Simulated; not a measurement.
{"series": "Ir in silicides, between the sites", "what_changes": "the host", "about": "These values are gathered from the members' own records, and the series may have further members that aren't given here. A pair of members is compared in the methods that have both. The methods disagree on it if two put it in opposite orders, each by more than any stated margin, and it's otherwise too close to tell if one is within that margin. Signs are counted likewise. A percentage is null where the mean size is within the margin. Agreement between methods doesn't show that they're right.", "quantities": [{"quantity": "the solution energy from the guest's element, in eV", "methods_and_checks": [{"for": ["C49 TiSi₂", "TiSi", "TiSi₂", "Ti₅Si₃", "CoSi₂", "NiSi", "NiSi₂", "Ni₂Si", "Ni₃Si", "ZrSi₂", "NbSi₂", "MoSi₂", "Mo₃Si", "CsCl-type RuSi", "RhSi", "Pd₂Si", "TaSi₂", "WSi₂"], "about": "Calculated in the DFT code at 0 K, at r²SCAN's structures, which began from a learned potential's search. The other methods are single points. These solution energies haven't been checked against measurements."}, {"for": ["VSi₂", "CoSi"], "about": "The other methods are single points. These solution energies haven't been checked against measurements."}], "members": [{"member": "C49 TiSi₂", "r²SCAN": 0.57, "PBEsol": 1.0, "RPBE": 0.56, "optB86b-vdW": 0.82}, {"member": "TiSi", "r²SCAN": 3.05, "PBEsol": 3.2, "RPBE": 2.86, "optB86b-vdW": 3.1}, {"member": "TiSi₂", "r²SCAN": 1.48, "PBEsol": 2.0, "RPBE": 1.56, "optB86b-vdW": 1.69}, {"member": "Ti₅Si₃", "r²SCAN": 0.49, "PBEsol": 0.6, "RPBE": 0.56, "optB86b-vdW": 0.47}, {"member": "VSi₂"}, {"member": "CoSi"}, {"member": "CoSi₂", "note": "In its lowest form the guest has taken a host atom's site, and pushed that atom out.", "r²SCAN": -0.79, "PBEsol": -0.68, "RPBE": -0.65, "optB86b-vdW": -0.5}, {"member": "NiSi", "note": "In its lowest form the guest has taken a host atom's site, and pushed that atom out.", "r²SCAN": 0.18, "PBEsol": 0.45, "RPBE": 0.16, "optB86b-vdW": 0.31}, {"member": "NiSi₂", "note": "In its lowest form the guest has taken a host atom's site, and pushed that atom out.", "r²SCAN": 0.17, "PBEsol": 0.11, "RPBE": 0.1, "optB86b-vdW": 0.23}, {"member": "Ni₂Si", "note": "In its lowest form the guest has taken a host atom's site, and pushed that atom out. Its own record lists a doubt.", "r²SCAN": 3.01, "PBEsol": 3.16, "RPBE": 2.64, "optB86b-vdW": 2.89}, {"member": "Ni₃Si", "note": "In its lowest form the guest has taken a host atom's site, and pushed that atom out.", "r²SCAN": 3.96, "PBEsol": 4.03, "RPBE": 3.42, "optB86b-vdW": 3.65}, {"member": "ZrSi₂", "r²SCAN": -1.25, "PBEsol": -0.85, "RPBE": -0.97, "optB86b-vdW": -0.82}, {"member": "NbSi₂", "r²SCAN": 2.15, "PBEsol": 2.42, "RPBE": 2.14, "optB86b-vdW": 2.2}, {"member": "MoSi₂", "note": "Its own record lists a doubt.", "r²SCAN": 4.37, "PBEsol": 4.49, "RPBE": 4.04, "optB86b-vdW": 4.09}, {"member": "Mo₃Si", "r²SCAN": 5.78, "PBEsol": 5.82, "RPBE": 5.28, "optB86b-vdW": 5.51}, {"member": "CsCl-type RuSi", "note": "In its lowest form the guest has taken a host atom's site, and pushed that atom out.", "r²SCAN": 7.63, "PBEsol": 7.59, "RPBE": 6.88, "optB86b-vdW": 7.1}, {"member": "RhSi", "note": "In its lowest form the guest has taken a host atom's site, and pushed that atom out.", "r²SCAN": 2.88, "PBEsol": 3.06, "RPBE": 2.67, "optB86b-vdW": 2.77}, {"member": "Pd₂Si", "note": "In its lowest form the guest has taken a host atom's site, and pushed that atom out.", "r²SCAN": 0.45, "PBEsol": 0.9, "RPBE": 0.45, "optB86b-vdW": 0.71}, {"member": "TaSi₂", "r²SCAN": 2.59, "PBEsol": 2.74, "RPBE": 2.41, "optB86b-vdW": 2.53}, {"member": "WSi₂", "note": "Its own record lists a doubt.", "r²SCAN": 4.49, "PBEsol": 4.51, "RPBE": 4.06, "optB86b-vdW": 4.13}]}, {"quantity": "the migration barrier as an interstitial, along the easiest direction, in eV", "methods_and_checks": [{"for": ["C49 TiSi₂", "TiSi", "TiSi₂", "Ti₅Si₃", "CoSi₂", "NiSi", "NiSi₂", "Ni₂Si", "Ni₃Si", "ZrSi₂", "NbSi₂", "MoSi₂", "Mo₃Si", "CsCl-type RuSi", "RhSi", "Pd₂Si", "TaSi₂", "WSi₂"], "about": "Calculated in the DFT code at 0 K, at r²SCAN's structures, which began from a learned potential's search. The other methods are single points. Interstitials' barriers in compounds haven't been checked against measurements."}, {"for": ["VSi₂", "CoSi"], "about": "The other methods are single points. Interstitials' barriers in compounds haven't been checked against measurements."}], "members": [{"member": "C49 TiSi₂", "r²SCAN": 3.31, "PBEsol": 3.17, "RPBE": 3.07, "optB86b-vdW": 3.12}, {"member": "TiSi", "r²SCAN": 1.72, "PBEsol": 1.63, "RPBE": 1.59, "optB86b-vdW": 1.54}, {"member": "TiSi₂", "r²SCAN": 1.23, "PBEsol": 1.09, "RPBE": 1.18, "optB86b-vdW": 1.14}, {"member": "Ti₅Si₃", "note": "Its own record lists a doubt.", "r²SCAN": 0.44, "PBEsol": 0.4, "RPBE": 0.36, "optB86b-vdW": 0.38}, {"member": "VSi₂"}, {"member": "CoSi"}, {"member": "CoSi₂", "note": "In its lowest form the guest has taken a host atom's site, and pushed that atom out.", "r²SCAN": 3.04, "PBEsol": 2.99, "RPBE": 2.73, "optB86b-vdW": 2.84}, {"member": "NiSi", "note": "In its lowest form the guest has taken a host atom's site, and pushed that atom out.", "r²SCAN": 3.25, "PBEsol": 3.11, "RPBE": 2.92, "optB86b-vdW": 3.04}, {"member": "NiSi₂", "note": "In its lowest form the guest has taken a host atom's site, and pushed that atom out.", "r²SCAN": 3.51, "PBEsol": 3.25, "RPBE": 3.02, "optB86b-vdW": 3.07}, {"member": "Ni₂Si", "note": "In its lowest form the guest has taken a host atom's site, and pushed that atom out. Its own record lists a doubt.", "r²SCAN": 1.88, "PBEsol": 1.9, "RPBE": 1.61, "optB86b-vdW": 1.7}, {"member": "Ni₃Si", "note": "In its lowest form the guest has taken a host atom's site, and pushed that atom out.", "r²SCAN": 1.39, "PBEsol": 1.38, "RPBE": 1.07, "optB86b-vdW": 1.2}, {"member": "ZrSi₂", "r²SCAN": 3.39, "PBEsol": 3.15, "RPBE": 3.1, "optB86b-vdW": 3.17}, {"member": "NbSi₂", "r²SCAN": 1.93, "PBEsol": 1.79, "RPBE": 1.8, "optB86b-vdW": 1.81}, {"member": "MoSi₂", "note": "Its own record lists a doubt.", "r²SCAN": 3.32, "PBEsol": 3.21, "RPBE": 3.12, "optB86b-vdW": 3.13}, {"member": "Mo₃Si", "r²SCAN": 1.49, "PBEsol": 1.47, "RPBE": 1.44, "optB86b-vdW": 1.42}, {"member": "CsCl-type RuSi", "note": "In its lowest form the guest has taken a host atom's site, and pushed that atom out.", "r²SCAN": 0.69, "PBEsol": 0.63, "RPBE": 0.57, "optB86b-vdW": 0.56}, {"member": "RhSi", "note": "In its lowest form the guest has taken a host atom's site, and pushed that atom out.", "r²SCAN": 1.31, "PBEsol": 1.25, "RPBE": 1.22, "optB86b-vdW": 1.3}, {"member": "Pd₂Si", "note": "In its lowest form the guest has taken a host atom's site, and pushed that atom out. Its own record lists a doubt.", "r²SCAN": 2.38, "PBEsol": 2.39, "RPBE": 2.12, "optB86b-vdW": 2.24}, {"member": "TaSi₂", "r²SCAN": 2.05, "PBEsol": 1.93, "RPBE": 1.94, "optB86b-vdW": 1.95}, {"member": "WSi₂", "note": "Its own record lists a doubt.", "r²SCAN": 3.64, "PBEsol": 3.54, "RPBE": 3.43, "optB86b-vdW": 3.43}]}]}